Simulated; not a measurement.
{"formula": "KCmS4", "space_group": "P4/nbm", "property": "Bader charges", "method": {"name": "r²SCAN, with Bader's analysis of the density", "program": "our DFT code", "known_error": "In our tests on over 100 crystals, our DFT code's and VASP's mean charges of an element differed by 0.01 e in the median, and by about 0.3 e at most, in perchlorates, where our DFT code's match a calculation with all the electrons."}, "notes": ["A Bader charge is not an oxidation state: in a salt it's usually smaller, and in an alloy it also counts how the atoms share the space.", "Our own script averages the atoms' charges, and gives any maximum of the density on a bond between two like atoms of a non-metal or metalloid to those atoms.", "The values leave out spin–orbit coupling.", "The remaining notes are on the crystal's structure and ground state.", "Nearly all the compounds of Cm from which the hull is built are copies of like elements' compounds, so a missing competing phase is likelier than usual.", "The gap in r²SCAN is typically 20 to 30% too narrow, by our tests.", "r²SCAN can choose the wrong magnetic order, or give one to a crystal that really has none."], "structure": {"origin_choice": 2, "cell": {"a": 6.005, "c": 7.973}, "sites": [["K", "2a", 0.25, 0.25, 0], ["Cm", "2b", 0.25, 0.25, 0.5], ["S", "8m", 0.1261, 0.8739, 0.2907]], "relaxed_in": "r²SCAN", "starting_structure": "a guess, made by putting other elements into another crystal's structure, with its cell estimated from like compounds, by learned potentials and a fit to DFT's volumes"}, "values": {"mean_charges_e": {"K": 0.83, "Cm": 1.83, "S": -0.66}, "mean_basin_volumes_Å3": {"K": 21.5, "Cm": 18.9, "S": 25.9}}, "ground_state": {"method": "r²SCAN", "program": "our DFT code", "energy_above_hull_meV_per_atom": 7, "magnetic_order": "antiferromagnetic"}, "run_times": {"this_property": ["Our DFT code, r²SCAN single point with Bader charges (12 atoms, 150 k-points, spin-polarised): 1.9 min on 4 vCPUs (Intel Xeon)."]}}